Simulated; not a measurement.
{"material": "amorphous Si₆₄Al₃₆ oxynitride with 35% N", "family": "silicate, aluminate and oxynitride glasses", "design": {"Al": 36, "Mg": 0, "Sr": 0, "La": 0, "Y": 0, "Sc": 0, "Ta": 0, "Ti": 0, "nitrogen": 35}, "nominal_atomic_percent": {"Si": 25.11, "Al": 14.12, "O": 39.5, "N": 21.27}, "method": "One small cell of this glass, which a learned potential quenched from the melt. r²SCAN in the DFT code relaxed the atoms without spin, in a cell whose volume the potential had set, and HSE06 was run on the result. A gap lies between a cell's highest filled and lowest empty levels at Γ, so tail and defect states count. The formation energy is from the elements' crystals and O₂ and N₂ molecules, with no correction. The quench is many orders of magnitude faster than any real melt's, and the glass has no hydrogen or pores, so a deposited film may be denser or lighter. This composition may crystallise, unmix or lose nitrogen when it is really melted.", "check_against_measurements": "None of these values has been checked against measurements.", "atoms_in_the_cell": {"Al": 11, "N": 17, "O": 31, "Si": 20}, "shows_crystalline_order": false, "formation_energy_ev_per_atom": -2.239, "r2scan_gap_ev": 3.683, "hse06_gap_ev": 4.615, "relaxation": {"converged": true, "steps": 5, "energy_change_ev": -0.111, "largest_force_left_ev_per_angstrom": 0.058}, "structure_from_the_learned_potential": {"cubic_cell_side_angstrom": 9.892, "positions_angstrom": {"Al": [[3.62, 8.731, 3.367], [0.316, 5.54, 1.344], [5.597, 6.616, 1.881], [3.521, 1.479, 5.906], [4.606, 7.086, 5.828], [5.138, 4.506, 5.56], [4.312, 3.803, 1.498], [7.378, 7.063, 4.539], [8.29, 8.339, 7.111], [6.794, 3.39, 1.401], [0.721, 7.913, 4.288]], "N": [[0.793, 4.177, 5.275], [6.452, 5.85, 8.797], [0.435, 1.82, 3.791], [9.046, 6.61, 7.554], [5.079, 0.601, 6.554], [2.585, 0.207, 6.958], [6.281, 0.802, 4.057], [9.753, 4.354, 2.614], [7.152, 8.502, 5.698], [1.919, 5.267, 7.642], [4.61, 7.847, 7.523], [5.058, 7.613, 0.434], [4.095, 4.284, 9.59], [1.349, 6.362, 3.375], [3.445, 5.59, 5.211], [7.74, 2.583, 2.712], [1.001, 0.442, 9.251]], "O": [[5.841, 3.377, 4.509], [3.231, 4.382, 2.72], [3.22, 1.283, 4.163], [5.461, 4.078, 7.187], [9.592, 9.467, 7.108], [2.138, 1.374, 1.724], [3.212, 3.186, 6.167], [9.548, 8.515, 1.008], [5.352, 2.195, 1.737], [1.733, 5.438, 0.418], [1.896, 9.2, 3.576], [8.8, 5.996, 0.385], [5.801, 4.849, 1.85], [7.106, 7.383, 2.648], [9.715, 2.175, 1.047], [8.833, 6.123, 4.544], [7.306, 8.081, 8.701], [7.214, 9.778, 1.703], [6.7, 3.374, 9.571], [1.8, 2.999, 9.369], [5.96, 6.109, 5.146], [3.997, 6.971, 2.882], [1.243, 7.708, 8.731], [9.139, 8.589, 3.534], [0.612, 1.907, 6.699], [4.209, 0.021, 9.228], [8.303, 2.566, 5.326], [1.139, 7.376, 5.95], [4.557, 9.624, 2.084], [4.647, 8.569, 4.772], [2.44, 8.618, 0.925]], "Si": [[0.059, 2.582, 5.342], [1.02, 8.761, 0.049], [2.435, 4.526, 9.174], [8.301, 8.613, 2.154], [9.412, 2.712, 2.551], [0.985, 0.484, 7.484], [2.289, 4.526, 6.12], [5.701, 7.379, 8.773], [4.016, 8.913, 0.586], [2.971, 5.762, 3.499], [5.638, 4.314, 8.751], [8.067, 6.396, 8.893], [5.956, 0.75, 2.378], [0.868, 6.729, 7.444], [4.081, 9.546, 7.595], [0.173, 5.211, 4.037], [1.242, 1.778, 0.371], [1.873, 1.032, 3.325], [5.932, 9.634, 5.37], [7.052, 2.371, 4.264]]}}, "structure_relaxed_by_dft": {"cubic_cell_side_angstrom": 9.892, "positions_angstrom": {"Al": [[3.638, 8.711, 3.357], [0.262, 5.494, 1.307], [5.627, 6.613, 1.858], [3.51, 1.495, 5.932], [4.62, 7.084, 5.836], [5.154, 4.499, 5.557], [4.305, 3.813, 1.483], [7.388, 7.068, 4.576], [8.293, 8.352, 7.123], [6.799, 3.38, 1.369], [0.723, 7.892, 4.301]], "N": [[0.801, 4.177, 5.265], [6.422, 5.843, 8.773], [0.423, 1.824, 3.792], [9.052, 6.636, 7.547], [5.073, 0.618, 6.559], [2.572, 0.208, 6.956], [6.285, 0.805, 4.066], [9.711, 4.348, 2.631], [7.139, 8.507, 5.718], [1.915, 5.276, 7.649], [4.61, 7.861, 7.521], [5.064, 7.62, 0.429], [4.087, 4.289, 9.586], [1.363, 6.352, 3.38], [3.46, 5.572, 5.214], [7.713, 2.529, 2.683], [0.989, 0.439, 9.257]], "O": [[5.844, 3.379, 4.494], [3.233, 4.371, 2.714], [3.193, 1.342, 4.188], [5.449, 4.059, 7.178], [9.601, 9.461, 7.088], [2.119, 1.368, 1.729], [3.178, 3.187, 6.228], [9.559, 8.473, 1.024], [5.355, 2.19, 1.708], [1.701, 5.412, 0.429], [1.921, 9.199, 3.592], [8.743, 5.933, 0.362], [5.811, 4.842, 1.833], [7.13, 7.39, 2.65], [9.707, 2.195, 1.04], [8.879, 6.182, 4.538], [7.302, 8.06, 8.695], [7.253, 9.792, 1.696], [6.693, 3.364, 9.548], [1.806, 2.993, 9.379], [5.975, 6.104, 5.164], [4.017, 6.952, 2.877], [1.26, 7.715, 8.738], [9.158, 8.639, 3.551], [0.605, 1.909, 6.704], [4.179, 0.027, 9.218], [8.301, 2.606, 5.31], [1.175, 7.388, 5.967], [4.581, 9.622, 2.086], [4.65, 8.568, 4.77], [2.45, 8.616, 0.936]], "Si": [[0.059, 2.586, 5.351], [1.024, 8.76, 0.053], [2.426, 4.533, 9.175], [8.319, 8.622, 2.175], [9.397, 2.693, 2.55], [0.976, 0.48, 7.482], [2.284, 4.527, 6.132], [5.699, 7.38, 8.759], [4.023, 8.926, 0.577], [2.982, 5.746, 3.504], [5.626, 4.303, 8.742], [8.044, 6.392, 8.864], [6.008, 0.78, 2.382], [0.868, 6.735, 7.449], [4.069, 9.545, 7.586], [0.186, 5.216, 4.036], [1.232, 1.781, 0.367], [1.872, 1.043, 3.334], [5.929, 9.64, 5.388], [7.052, 2.377, 4.262]]}}, "run_times": ["a learned potential's quench at 7 K/ps in LAMMPS, 4 melts to a run, 4 runs (400 to 403 atoms): 3,383 to 5,496 s each on 4 vCPUs (AMD EPYC).", "a learned potential's quench of 6 small cells in LAMMPS (79 atoms): 318 s on 4 vCPUs (AMD EPYC).", "r²SCAN relaxation, 6 runs (79 atoms): 12 to 30 s each on 16 vCPUs (AMD EPYC, Intel Xeon).", "r²SCAN single point, 6 runs (79 atoms): 5 to 12 s each on 16 vCPUs (AMD EPYC, Intel Xeon).", "HSE06 single point, 6 runs (79 atoms): 12 to 18 s each on 16 vCPUs (AMD EPYC, Intel Xeon)."]}